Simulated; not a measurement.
{"formula": "Pt11Ga5", "space_group": "P2/m", "property": "Bader charges", "method": {"name": "r²SCAN, with Bader's analysis of the density", "program": "our DFT code", "known_error": "In our tests on over 100 crystals, our DFT code's and VASP's mean charges of an element differed by 0.01 e in the median, and by about 0.3 e at most, in perchlorates, where our DFT code's match a calculation with all the electrons."}, "notes": ["Sites are numbered by element in the order of the structure's list, and are given only where an element's atoms differ by 0.05 e or more.", "A Bader charge is not an oxidation state: in a salt it's usually smaller, and in an alloy it also counts how the atoms share the space.", "Our own script averages the atoms' charges, and gives any maximum of the density on a bond between two like atoms of a non-metal or metalloid to those atoms.", "Electrons between the atoms, as in an electride, count as an atom's unless the density has a maximum there.", "The values leave out spin–orbit coupling."], "structure": {"cell": {"a": 5.52, "b": 3.915, "c": 11.048, "beta": 92.12}, "sites": [["Pt", "1a", 0, 0, 0], ["Pt", "1c", 0, 0, 0.5], ["Pt", "1d", 0.5, 0, 0], ["Pt", "2m", 0.0399, 0, 0.2474], ["Pt", "2m", 0.4658, 0, 0.733], ["Pt", "2n", 0.2524, 0.5, 0.8739], ["Pt", "2n", 0.2875, 0.5, 0.3966], ["Ga", "1g", 0.5, 0, 0.5], ["Ga", "2n", 0.1945, 0.5, 0.6396], ["Ga", "2n", 0.2609, 0.5, 0.1232]], "relaxed_in": "r²SCAN", "starting_structure": "a guess, made by putting other elements into another crystal's structure, and relaxing or resizing it with learned potentials"}, "values": {"mean_charges_e": {"Pt": -0.44, "Ga": 0.96}, "charges_of_unlike_sites_e": {"Pt1": -0.35, "Pt2": -0.54, "Pt3": -0.34, "Pt4": -0.41, "Pt5": -0.46, "Pt6": -0.37, "Pt7": -0.54, "Ga1": 0.92, "Ga2": 0.97, "Ga3": 0.97}, "mean_basin_volumes_Å3": {"Pt": 17.0, "Ga": 10.3}}, "ground_state": {"method": "r²SCAN", "program": "our DFT code", "energy_above_hull_meV_per_atom": 10, "magnetic_order": "none"}, "run_times": {"this_property": ["Our DFT code, r²SCAN single point with Bader charges (16 atoms, 378 k-points): 40 s on 16 vCPUs (Intel Xeon)."]}}